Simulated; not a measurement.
{"formula": "FrAsO2", "space_group": "Pbcm", "property": "Bader charges", "method": {"name": "r²SCAN, with Bader's analysis of the density", "program": "our DFT code", "known_error": "In our tests on over 100 crystals, our DFT code's and VASP's mean charges of an element differed by 0.01 e in the median, and by about 0.3 e at most, in perchlorates, where our DFT code's match a calculation with all the electrons."}, "notes": ["A Bader charge is not an oxidation state: in a salt it's usually smaller, and in an alloy it also counts how the atoms share the space.", "Our own script averages the atoms' charges, and gives any maximum of the density on a bond between two like atoms of a non-metal or metalloid to those atoms.", "The values leave out spin–orbit coupling.", "The remaining notes are on the crystal's structure and ground state.", "Rough estimates, from structures that learned potentials relaxed, put some other structures of this formula higher, and DFT didn't calculate them.", "Nearly all the compounds of Fr from which the hull is built are copies of like elements' compounds, so a missing competing phase is likelier than usual.", "The gap in r²SCAN is typically 20 to 30% too narrow, by our tests."], "structure": {"cell": {"a": 7.918, "b": 8.746, "c": 5.634}, "sites": [["Fr", "4d", 0.1514, 0.0991, 0.25], ["As", "4d", 0.3375, 0.6564, 0.25], ["O", "4c", 0.7787, 0.25, 0], ["O", "4d", 0.2356, 0.4872, 0.25]], "relaxed_in": "r²SCAN", "starting_structure": "a guess, made by putting other elements into another crystal's structure, with its cell estimated from like compounds, by learned potentials and a fit to DFT's volumes"}, "values": {"mean_charges_e": {"Fr": 0.88, "As": 1.65, "O": -1.27}, "mean_basin_volumes_Å3": {"Fr": 39.1, "As": 23.2, "O": 17.5}}, "ground_state": {"method": "r²SCAN", "program": "our DFT code", "energy_above_hull_meV_per_atom": 7, "magnetic_order": "none"}, "run_times": {"this_property": ["Our DFT code, r²SCAN single point with Bader charges (16 atoms, 120 k-points): 54 s on 4 vCPUs (Intel Xeon)."]}}